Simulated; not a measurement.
{"material": "I4/mmm NbGa₃(001) on Fm-3m CdO(100)", "family": "metals on semiconductors and insulators", "design": {"substrate": "CdO", "film": "NbGa3", "fit": 1}, "method": "One abrupt interface between two stoichiometric slabs in vacuum, at 0 K, with the film strained to the substrate. Indices are on the axes of each space group's standard setting. Each crystal was relaxed beforehand in r²SCAN+rVV10 in VASP. The learned potential PET-MAD ranked its faces and endings, and with D3 chose the arrangement, and but for magnetic metals and some other magnets set the film's thinning and inner displacements and each slab's far face, which DFT holds as they are. r²SCAN+rVV10 in our DFT code (PAW, 480 eV, dipole correction) relaxed up to 6 Å on each side of the interface, and the same atoms of each slab alone, for up to three pairs of endings. The values are those of the pair with the highest work of separation less the cost of its two cuts, which is the potential's less what the bare slabs gain in DFT. Band edges are those of the unstrained bulk crystals in HSE06, plus any spin–orbit shift from r²SCAN in VASP, lined up by the atoms' potentials in each slab's middle, and followed to the interface along any field there.", "check_against_measurements": {"summary": "The barriers were compared with published measurements on 249 pairs, whatever face was measured and with a pair's two barriers related by its measured gap, and were 0.45 eV off for electrons and 0.53 for holes (root mean square), with the largest misses on wide gaps. Their differences between two substrates under one metal beat predicting none, though for electrons only narrowly without the gaps of over 5 eV, but those between two metals on one substrate didn't: they were 0.44 eV off against 0.38, though 70% of those measured at 0.2 eV or more had the right sign. The works were compared with those of 62 pairs, mostly from liquid drops on ceramics or glass and then raised by 28% (the median by which the solid metals' calculated surface energies exceed their liquids' measured surface tensions), and were 0.76 J/m² too high on average, most of all on nitrides, SiC and diamond, and their differences were worse than predicting none (1.04 against 0.54 J/m²). The dipole is unchecked. Where two metals' barriers were calculated to differ by 0.65 eV or more, the measured difference was typically a third of that, so a ranking of metals is the calculation's, and may not hold in real contacts. The 25 electron barriers that were calculated at 0.6 eV or less, with 1.5 eV or more for holes, were 0.5 eV too low on average. About a fifth of the library was added after this comparison: most of its magnets, ordered alloys and semimetals, every crystal of over 24 atoms, and those with Pr, Nd or a noble gas. Eleven electron barriers with those metals, seven of them Cr's, were then 0.77 eV off, or 0.43 without Cr on BN, which was 2.2 eV too low. Three more were stopped unfinished.", "properties": {"electron barrier": {"bar": "missed, with an error in a change of substrate of 0.63 eV, against a bar of 0.40 and 1.31 for predicting no change", "least_change_taken_as_resolved": "0.65 eV"}, "hole barrier": {"bar": "missed, with an error in a change of substrate of 0.80 eV, against a bar of 0.40 and 1.71 for predicting no change", "least_change_taken_as_resolved": "0.8 eV"}}, "failed": {"a barrier's change between two metals on one substrate": "an error of 0.44 eV, against a bar of 0.40 and 0.38 for predicting no change", "work of separation": "an error in a change of 1.04 J/m², against a bar of 0.45 and 0.54 for predicting no change"}}, "known_limit": "Against measurements of liquid metals on crystals with a gap, this method's works of separation did worse than predicting no change. They are those of ideal, clean faces, and can be many times the measured ones, above all on diamond, SiC and nitrides. Our DFT code often warns that a k-mesh, which is shifted off Γ, lacks the crystal's symmetry. For 107 bulk crystals with that warning, the HSE06 gaps were within 0.1 eV of VASP's. Its effect on the slabs is untested.", "warnings": ["Nothing tests how far the two crystals would react in time, or whether this interface could be grown. Other faces, endings or oxygen contents can give very different values."], "caution": "Some of these results are doubtful; see the notes after them.", "substrate": {"formula": "CdO", "space_group": "Fm-3m", "lattice_lengths_A": [4.706, 4.706, 4.706], "face": "(100)", "cells_in_the_ending": 1, "outer_planes_before_relaxing": "CdO, CdO at 2.4 Å", "on_the_relaxed_bare_face": "each element's outermost atom lies at a depth of 0.0 Å for O and 0.0 Å for Cd", "hse06_gap_eV": 0.88, "r2scan_rvv10_gap_without_spin_orbit_coupling_eV": 0.06, "spin_orbit_coupling_included": true, "bare_ionisation_energy_eV": 5.72, "bare_electron_affinity_eV": 4.84}, "film": {"formula": "NbGa3", "space_group": "I4/mmm", "lattice_lengths_A": [3.779, 3.779, 8.69], "face": "(001)", "cells_in_the_ending": 1, "outer_planes_before_relaxing": "NbGa, Ga₂ at 2.2 Å", "on_the_relaxed_bare_face": "each element's outermost atom lies at a depth of 0.0 Å for Ga and 0.5 Å for Nb", "note": "The lattice lengths are the unstrained crystal's, and the bare levels the strained film's.", "bare_work_function_eV": 4.38}, "fit": "4 cells of NbGa₃(001) on 5 of CdO(100), with [010] along [01-3], in 55.4 Å² and 148 atoms; the film is strained by −1.6% and −1.6% in the plane and +0.8% along its normal", "values": {"electron_barrier_eV": -0.99, "hole_barrier_eV": 1.87, "work_of_separation_J_per_m2": 1.33, "shortest_distance_across_A": 1.93, "interface_dipole_eV": 0.54}, "standard_errors": {"electron_barrier_eV": 0.99, "hole_barrier_eV": 0.99, "interface_dipole_eV": 0.99}, "definitions": {"electron_barrier_eV": "The substrate's conduction edge less the Fermi level.", "hole_barrier_eV": "The Fermi level less the substrate's valence edge.", "work_of_separation_J_per_m2": "The energy to part the interface into two relaxed slabs, with the film still strained.", "shortest_distance_across_A": "The shortest distance between an atom of the substrate and one of the film.", "interface_dipole_eV": "How far joining raises the film's levels against the substrate's, from where a common vacuum level puts them.", "standard_errors": "Rough allowances for tied endings, a field in a slab, charge in r²SCAN's bands or a semimetal's gap on the k-mesh. They aren't statistical, and leave out the method's own error."}, "search": ["the learned potential PET-MAD, with D3's dispersion, relaxed 32 placings of 2 pairs of endings, and has a work of separation of 1.82 J/m² for this one", "CdO ends, before relaxing and in one cell of its face, in CdO, CdO at 2.4 Å", "NbGa₃ ends, before relaxing and in one cell of its face, in NbGa, Ga₂ at 2.2 Å"], "other_endings": ["in the same DFT with NbGa₃ ending in Ga₂, NbGa at 2.2 Å, which ranks 0.07 J/m² behind: electron barrier −1.49 eV, hole barrier 2.37 eV, dipole +1.19 eV and work of separation 1.26 J/m², with a bare work function of 4.54 eV for NbGa₃ and Ga–O nearest across (its joined cell's furthest atom, of Nb, moved 0.54 Å; less sure, for charge in r²SCAN's own bands and a negative barrier)"], "bonding": "shortest distance across 1.93 Å (Nb–O, the film's atom first); contacts within 1.17 times their covalent radii and 0.7 Å of both atoms' shortest: Nb–O 7.2 per nm² at 1.93–1.94 Å, Ga–O 1.8 per nm² at 2.18 Å", "structure": {"cell_A": [[3.327, 6.655, 0.0], [-6.655, 3.327, 0.0], [0.0, 0.0, 50.4]], "symbols": "Cd O Cd O Cd O Cd O Cd O Cd O Cd O Cd O Cd O Cd O Cd O Cd O Cd O Cd O Cd O Cd O Cd O Cd O Cd O Cd O Cd O Cd O Cd O Cd O Cd O Cd O Cd O Cd O Cd O Cd O Cd O Cd O Cd O Cd O Cd O Cd O Cd O Cd O Cd O Cd O Cd O Cd O Cd O Cd O Cd O Cd O Cd O Cd O Cd O Cd O Ga Ga Nb Ga Ga Ga Nb Ga Ga Ga Nb Ga Ga Ga Nb Ga Ga Ga Nb Ga Ga Ga Nb Ga Ga Ga Nb Ga Ga Ga Nb Ga Ga Ga Nb Ga Ga Ga Nb Ga Ga Ga Nb Ga Ga Ga Nb Ga", "substrate_atoms": 100, "positions_from_the_learned_potential_A": [[-1.66, 4.99, 7.64], [-3.33, 3.33, 7.63], [-3.33, 3.33, 9.97], [-1.67, 4.99, 9.98], [-1.66, 4.99, 12.31], [-3.33, 3.33, 12.31], [-3.33, 3.33, 14.66], [-1.66, 4.99, 14.66], [-1.66, 4.99, 17.01], [-3.33, 3.33, 17.01], [-3.33, 3.33, 19.36], [-1.66, 4.99, 19.36], [-1.66, 4.99, 21.72], [-3.33, 3.33, 21.72], [-3.33, 3.33, 24.07], [-1.66, 4.99, 24.07], [-1.65, 5.02, 26.37], [-3.25, 3.38, 26.44], [-3.69, 2.89, 28.7], [-2.55, 4.56, 29.68], [-1.66, 8.32, 7.64], [-3.33, 6.65, 7.63], [-3.33, 6.65, 9.97], [-1.67, 8.32, 9.98], [-1.66, 8.32, 12.31], [-3.33, 6.65, 12.31], [-3.33, 6.65, 14.66], [-1.66, 8.32, 14.66], [-1.66, 8.32, 17.01], [-3.33, 6.65, 17.01], [-3.33, 6.65, 19.36], [-1.66, 8.32, 19.36], [-1.66, 8.32, 21.72], [-3.33, 6.65, 21.72], [-3.33, 6.65, 24.07], [-1.66, 8.32, 24.07], [-1.7, 8.33, 26.37], [-3.33, 6.66, 26.74], [-3.33, 6.67, 28.97], [-1.23, 7.45, 29.68], [-4.99, 4.99, 7.64], [-3.33, 9.98, 7.63], [3.32, 6.65, 9.97], [-5.0, 4.99, 9.98], [-4.99, 4.99, 12.31], [0.0, 0.0, 12.31], [0.0, 0.0, 14.66], [-4.99, 4.99, 14.66], [-4.99, 4.99, 17.01], [0.0, 0.0, 17.01], [0.0, 0.0, 19.36], [-4.99, 4.99, 19.36], [-4.99, 4.99, 21.72], [0.0, 0.0, 21.72], [0.0, 0.0, 24.07], [-4.99, 4.99, 24.07], [-4.95, 4.98, 26.38], [3.25, 6.6, 26.44], [-6.29, 3.76, 28.7], [1.23, 2.53, 29.68], [1.66, 4.99, 7.64], [-0.0, 3.33, 7.63], [-0.0, 3.33, 9.97], [1.66, 4.99, 9.98], [1.66, 4.99, 12.31], [-0.0, 3.33, 12.31], [-0.0, 3.33, 14.66], [1.66, 4.99, 14.66], [1.66, 4.99, 17.01], [-0.0, 3.33, 17.01], [-0.0, 3.33, 19.36], [1.66, 4.99, 19.36], [1.66, 4.99, 21.72], [-0.0, 3.33, 21.72], [-0.0, 3.33, 24.07], [1.66, 4.99, 24.07], [1.65, 4.96, 26.37], [0.06, 3.25, 26.45], [-0.44, 3.68, 28.71], [2.54, 5.43, 29.68], [-1.66, 1.66, 7.64], [-0.0, 6.65, 7.63], [-0.0, 6.65, 9.97], [-1.67, 1.66, 9.98], [-1.66, 1.66, 12.31], [-0.0, 6.65, 12.31], [-0.0, 6.65, 14.66], [-1.66, 1.66, 14.66], [-1.66, 1.66, 17.01], [-0.0, 6.65, 17.01], [-0.0, 6.65, 19.36], [-1.66, 1.66, 19.36], [-1.66, 1.66, 21.72], [-0.0, 6.65, 21.72], [-0.0, 6.65, 24.07], [-1.66, 1.66, 24.07], [-1.66, 1.66, 26.36], [-0.06, 6.72, 26.45], [0.43, 6.28, 28.71], [-1.67, 1.66, 28.84], [-0.85, 3.33, 42.77], [-0.01, 0.84, 42.75], [0.82, 2.49, 40.38], [-1.68, 1.66, 40.59], [-0.01, 0.83, 38.27], [-0.85, 3.33, 38.27], [-1.68, 1.67, 36.05], [0.81, 2.5, 36.1], [-0.86, 3.29, 33.84], [-0.05, 0.85, 33.85], [-0.84, 7.49, 31.57], [-1.67, 1.66, 30.92], [0.81, 6.66, 42.77], [1.65, 4.16, 42.75], [2.48, 5.82, 40.38], [-0.01, 4.99, 40.59], [1.65, 4.16, 38.27], [0.82, 6.66, 38.27], [-0.01, 4.99, 36.05], [2.48, 5.83, 36.1], [0.85, 6.69, 33.84], [1.6, 4.18, 33.91], [-2.49, 4.16, 31.56], [-0.01, 4.98, 31.67], [-4.18, 5.0, 42.77], [-3.34, 2.5, 42.75], [-2.51, 4.16, 40.38], [-5.01, 3.33, 40.59], [-3.34, 2.5, 38.27], [-4.17, 4.99, 38.27], [-5.01, 3.33, 36.05], [-2.51, 4.16, 36.1], [-4.19, 4.95, 33.91], [-3.3, 2.47, 33.85], [2.48, 5.82, 31.58], [-5.0, 3.32, 31.71], [-2.51, 8.32, 42.77], [-1.68, 5.83, 42.75], [-0.85, 7.49, 40.38], [-3.34, 6.65, 40.59], [-1.68, 5.83, 38.27], [-2.51, 8.32, 38.27], [-3.34, 6.66, 36.04], [-0.84, 7.49, 36.1], [-2.49, 8.37, 33.91], [-1.62, 5.8, 33.91], [0.83, 2.47, 31.57], [-3.34, 6.65, 32.05]], "relaxed_positions_A": [[-1.66, 4.99, 7.64], [-3.33, 3.33, 7.63], [-3.33, 3.33, 9.97], [-1.67, 4.99, 9.98], [-1.66, 4.99, 12.31], [-3.33, 3.33, 12.31], [-3.33, 3.33, 14.66], [-1.66, 4.99, 14.66], [-1.66, 4.99, 17.01], [-3.33, 3.33, 17.01], [-3.33, 3.33, 19.36], [-1.66, 4.99, 19.36], [-1.66, 4.99, 21.72], [-3.33, 3.33, 21.72], [-3.33, 3.33, 24.07], [-1.66, 4.99, 24.07], [-1.64, 5.02, 26.4], [-3.25, 3.4, 26.39], [-3.69, 2.92, 28.74], [-2.6, 4.62, 29.75], [-1.66, 8.32, 7.64], [-3.33, 6.65, 7.63], [-3.33, 6.65, 9.97], [-1.67, 8.32, 9.98], [-1.66, 8.32, 12.31], [-3.33, 6.65, 12.31], [-3.33, 6.65, 14.66], [-1.66, 8.32, 14.66], [-1.66, 8.32, 17.01], [-3.33, 6.65, 17.01], [-3.33, 6.65, 19.36], [-1.66, 8.32, 19.36], [-1.66, 8.32, 21.72], [-3.33, 6.65, 21.72], [-3.33, 6.65, 24.07], [-1.66, 8.32, 24.07], [-1.7, 8.34, 26.4], [-3.33, 6.66, 26.68], [-3.33, 6.66, 28.97], [-1.3, 7.4, 29.74], [-4.99, 4.99, 7.64], [-3.33, 9.98, 7.63], [3.32, 6.65, 9.97], [-5.0, 4.99, 9.98], [-4.99, 4.99, 12.31], [0.0, 0.0, 12.31], [0.0, 0.0, 14.66], [-4.99, 4.99, 14.66], [-4.99, 4.99, 17.01], [0.0, 0.0, 17.01], [0.0, 0.0, 19.36], [-4.99, 4.99, 19.36], [-4.99, 4.99, 21.72], [0.0, 0.0, 21.72], [0.0, 0.0, 24.07], [-4.99, 4.99, 24.07], [-4.96, 4.96, 26.4], [3.24, 6.58, 26.39], [-6.3, 3.73, 28.74], [1.29, 2.57, 29.74], [1.66, 4.99, 7.64], [-0.0, 3.33, 7.63], [-0.0, 3.33, 9.97], [1.66, 4.99, 9.98], [1.66, 4.99, 12.31], [0.0, 3.33, 12.31], [0.0, 3.33, 14.66], [1.66, 4.99, 14.66], [1.66, 4.99, 17.01], [0.0, 3.33, 17.01], [0.0, 3.33, 19.36], [1.66, 4.99, 19.36], [1.66, 4.99, 21.72], [0.0, 3.33, 21.72], [0.0, 3.33, 24.07], [1.66, 4.99, 24.07], [1.64, 4.96, 26.4], [0.07, 3.25, 26.39], [-0.4, 3.68, 28.74], [2.58, 5.37, 29.74], [-1.66, 1.66, 7.64], [-0.0, 6.65, 7.63], [-0.0, 6.65, 9.97], [-1.67, 1.66, 9.98], [-1.66, 1.66, 12.31], [0.0, 6.65, 12.31], [0.0, 6.65, 14.66], [-1.66, 1.66, 14.66], [-1.66, 1.66, 17.01], [0.0, 6.65, 17.01], [0.0, 6.65, 19.36], [-1.66, 1.66, 19.36], [-1.66, 1.66, 21.72], [0.0, 6.65, 21.72], [0.0, 6.65, 24.07], [-1.66, 1.66, 24.07], [-1.66, 1.66, 26.37], [-0.07, 6.73, 26.39], [0.4, 6.3, 28.74], [-1.67, 1.66, 28.72], [-0.84, 3.33, 42.84], [-0.01, 0.84, 42.83], [0.82, 2.49, 40.45], [-1.67, 1.66, 40.66], [-0.01, 0.83, 38.34], [-0.84, 3.33, 38.34], [-1.67, 1.66, 36.09], [0.82, 2.49, 36.14], [-0.85, 3.3, 33.87], [-0.04, 0.85, 33.87], [-0.8, 7.5, 31.61], [-1.67, 1.66, 30.9], [0.82, 6.66, 42.84], [1.66, 4.16, 42.83], [2.49, 5.82, 40.45], [-0.01, 4.99, 40.66], [1.66, 4.16, 38.34], [0.82, 6.66, 38.34], [-0.01, 4.99, 36.1], [2.49, 5.83, 36.14], [0.84, 6.68, 33.87], [1.6, 4.19, 33.95], [-2.48, 4.13, 31.61], [-0.01, 4.99, 31.55], [-4.17, 5.0, 42.84], [-3.33, 2.5, 42.83], [-2.5, 4.16, 40.45], [-5.0, 3.33, 40.66], [-3.34, 2.5, 38.34], [-4.17, 4.99, 38.34], [-5.0, 3.33, 36.1], [-2.5, 4.15, 36.14], [-4.19, 4.94, 33.95], [-3.31, 2.48, 33.87], [2.47, 5.86, 31.62], [-5.0, 3.33, 31.57], [-2.51, 8.32, 42.84], [-1.67, 5.83, 42.83], [-0.84, 7.48, 40.45], [-3.34, 6.65, 40.66], [-1.67, 5.82, 38.34], [-2.5, 8.32, 38.34], [-3.33, 6.65, 36.1], [-0.83, 7.49, 36.14], [-2.48, 8.38, 33.95], [-1.61, 5.8, 33.95], [0.79, 2.48, 31.61], [-3.33, 6.66, 32.12]], "largest_force_eV_per_A": 0.029}, "notes_on_the_results": {"warnings": ["r²SCAN all but closes CdO's gap, so its edges are less sure.", "The Fermi level has reached r²SCAN's own conduction band, whose carriers hold it back, so the barriers are less sure. The edges are read just behind the relaxed atoms.", "A negative barrier's size isn't reliable, since the edges were corrected after the charge had settled, and the k-mesh misses the band's extremum. It means that there is little or no barrier, and that the other is about the gap.", "The joined cell has rearranged, moving an atom of O in CdO by 1.4 Å, and another search could end elsewhere.", "The crystals have begun to react or mix, and the values include that. These atoms have lost at least half of their shortest bonds to their own crystal, and are bonded to the other: 1 Ga of NbGa₃ (from Ga to O)."]}, "run_times": ["structure search with the learned potential PET-MAD and D3 (148 atoms): 314 s on 16 vCPUs (AMD EPYC).", "r²SCAN+rVV10 potentials and edges of a bulk crystal in our DFT code (2 atoms): 6 s on 16 vCPUs (AMD EPYC).", "HSE06 band edges of a bulk crystal in our DFT code (2 atoms): 5 s on 16 vCPUs (AMD EPYC).", "r²SCAN+rVV10 relaxation of a slab in our DFT code, 5 runs (48 to 148 atoms): 73 to 575 s each on 16 vCPUs (AMD EPYC, Intel Xeon).", "r²SCAN+rVV10 single point of a slab in our DFT code, 5 runs (48 to 148 atoms): 25 to 420 s each on 16 vCPUs (AMD EPYC, Intel Xeon)."]}